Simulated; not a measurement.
{"subject": "Segregation of Cu to the Σ5 (310)[001] symmetric tilt boundary of Ir (fcc)", "series": ["Guests at the Σ5 (310)[001] symmetric tilt boundary of Ir (fcc), in which the guest changes", "Cu at the grain boundaries of Ir (fcc), in which the boundary changes", "Cu at the Σ5 (310)[001] symmetric tilt boundary of fcc metals, in which the host changes"], "method": "Plane-wave PAW r²SCAN in our DFT code, at a cutoff of 570 eV, with no spin–orbit coupling, zero-point energy or entropy. The periodic cell has 176 sites and one guest for every 0.94 nm² of the boundary, 9.8 Å from its images. Its size is fixed, and its second boundary, whose atoms are held, is 13.8 Å away. The learned potential PET-MAD proposed forms at the boundary from 21 starts. r²SCAN relaxed 8 of those forms, mostly the likeliest to be lowest. The perfect crystal, in a cell of 108 sites, was searched likewise. The starts had the guest both on sites and in holes, and an atom that it replaces goes to the perfect crystal. A guest beside a vacancy wasn't tried, and a large one may lie lower there. Relaxations ran to 0.015 eV/Å, looser than the program's default, on 4 k-points with a Gaussian smearing of 0.25 eV. Each energy is a single point on 23 k-points, at a smearing of 0.15 eV, with a search for lower electronic states, extrapolated to no smearing. In those the program solves a few k-points and interpolates to the rest, which isn't its default, and the search's trials take a coarser mesh. The other cells' meshes are about as dense. The other methods are such single points on r²SCAN's lowest structures, scaled to their own volume of Ir: PBEsol (360 eV, lengths × 0.9959) and RPBE (360 eV, lengths × 1.011). Neighbours are an element's atoms up to 1.25 times as far as its nearest. A segregation energy is a form's energy less that of the guest's lowest form in the perfect crystal, so a negative one means that the boundary binds it. Whether the guest would dissolve or precipitate isn't tested.", "known_errors": "In our tests on 14 cases in metals, twice the area moved the lowest segregation energy by 0.04 eV on average (6% of the mean size, and at most 0.20 eV), and the change in the work of separation by 0.05 eV on average (5% of the mean size, and at most 0.39 eV). Harder searches on other potentials found a form over 0.05 eV lower, in the bulk or at the boundary, in none of 40 random cases, and on the faces in 1 of 40.", "lab_check": "This sort missed its lab check, of segregation energies in metals. Differences between guests' enthalpies in one metal were off by 0.43 eV, or 139% of their measured size. The median of three of our higher-energy boundaries stood for a polycrystal. Ours is the lowest site's energy at 0 K, while a measurement is made hot, and averages over many sites.", "clean_boundary": {"method": "r²SCAN", "crystal": "fcc", "sigma": 5, "disorientation_deg": 36.87, "energy_J_m2": 1.66, "excess_volume_A": 0.41, "work_of_separation_J_m2": 5.01, "roomiest_hole_radius_A": 2.13, "roomiest_hole_radius_in_the_bulk_A": 1.92, "repeat_in_coincidence_cells": 1, "found_by": "A search of 1,660 trials on interatomic potentials, ranked by the learned PET-MAD, varied the grains' slide, the boundary's number of atoms and its repeat, at the crystal's composition. r²SCAN relaxed the lowest candidates, and this is the lowest of those that ended soundly, or the simplest that ties with it."}, "in_the_perfect_crystal": [{"form": "in place of Ir", "r²SCAN": {"site_without_the_guest": {"neighbours": "12 Ir at a mean 2.72 Å", "Voronoi_volume_A3": 14.2}, "guest_to_neighbours_A": {"Ir": [2.71, 2.71, 2.71, 2.71, 2.71, 2.72, 2.72, 2.72, 2.72, 2.72, 2.72, 2.72]}, "guest_Voronoi_volume_A3": 14.2, "largest_move_of_the_host_A": 0.02, "guest_Bader_charge_e": 0.39}}], "at_the_boundary": [{"form": "in place of Ir, 1.1 Å from the plane (the roomiest site)", "such_places_per_nm2": 8.56, "r²SCAN": {"site_without_the_guest": {"neighbours": "10 Ir at a mean 2.75 Å", "Voronoi_volume_A3": 16.6}, "guest_to_neighbours_A": {"Ir": [2.74, 2.74, 2.76, 2.76, 2.76, 2.76, 2.77, 2.77, 2.79, 2.81, 3.35]}, "guest_Voronoi_volume_A3": 16.8, "largest_move_of_the_host_A": 0.05, "guest_Bader_charge_e": 0.4, "segregation_energy_eV": -0.23}}, {"form": "in place of Ir, 1.8 Å from the plane", "such_places_per_nm2": 8.56, "r²SCAN": {"site_without_the_guest": {"neighbours": "10 Ir at a mean 2.67 Å", "Voronoi_volume_A3": 14.9}, "guest_to_neighbours_A": {"Ir": [2.47, 2.56, 2.62, 2.63, 2.63, 2.66, 2.72, 2.72, 2.77, 2.77]}, "guest_Voronoi_volume_A3": 14.6, "largest_move_of_the_host_A": 0.1, "guest_Bader_charge_e": 0.34, "segregation_energy_eV": -0.15}}, {"form": "in place of Ir, 2.9 Å from the plane", "such_places_per_nm2": 8.56, "r²SCAN": {"site_without_the_guest": {"neighbours": "12 Ir at a mean 2.71 Å", "Voronoi_volume_A3": 14.2}, "guest_to_neighbours_A": {"Ir": [2.66, 2.66, 2.69, 2.69, 2.7, 2.7, 2.7, 2.71, 2.72, 2.72, 2.75, 2.75]}, "guest_Voronoi_volume_A3": 14.0, "largest_move_of_the_host_A": 0.06, "guest_Bader_charge_e": 0.39, "segregation_energy_eV": -0.09}}, {"form": "in place of Ir, 2.3 Å from the plane", "such_places_per_nm2": 8.56, "r²SCAN": {"site_without_the_guest": {"neighbours": "11 Ir at a mean 2.70 Å", "Voronoi_volume_A3": 14.8}, "guest_to_neighbours_A": {"Ir": [2.6, 2.6, 2.69, 2.7, 2.7, 2.71, 2.71, 2.72, 2.72, 2.73, 2.81]}, "guest_Voronoi_volume_A3": 14.7, "largest_move_of_the_host_A": 0.05, "guest_Bader_charge_e": 0.39, "segregation_energy_eV": 0.04}}, {"form": "in place of Ir, 0.6 Å from the plane", "such_places_per_nm2": 8.56, "r²SCAN": {"site_without_the_guest": {"neighbours": "9 Ir at a mean 2.68 Å", "Voronoi_volume_A3": 15.4}, "guest_to_neighbours_A": {"Ir": [2.47, 2.61, 2.62, 2.62, 2.7, 2.77, 2.77, 2.82, 2.82]}, "guest_Voronoi_volume_A3": 15.4, "largest_move_of_the_host_A": 0.03, "guest_Bader_charge_e": 0.29, "segregation_energy_eV": 0.07}}, {"form": "in place of Ir, 3.5 Å from the plane (the tightest site)", "such_places_per_nm2": 8.56, "r²SCAN": {"site_without_the_guest": {"neighbours": "12 Ir at a mean 2.71 Å", "Voronoi_volume_A3": 14.1}, "guest_to_neighbours_A": {"Ir": [2.64, 2.65, 2.71, 2.71, 2.71, 2.72, 2.72, 2.72, 2.73, 2.73, 2.75, 2.8]}, "guest_Voronoi_volume_A3": 14.1, "largest_move_of_the_host_A": 0.06, "guest_Bader_charge_e": 0.42, "segregation_energy_eV": 0.14}}], "lowest_form": {"segregation_energy_eV": {"r²SCAN": -0.23, "PBEsol": -0.23, "RPBE": -0.28}, "agreement": "The methods agree on the sign. In r²SCAN, PBEsol and RPBE the boundary binds the guest. They span 0.05 eV, or 18% of the largest.", "second_code": "On the same structures and the relaxations' k-points, VASP's r²SCAN differs from our DFT code's by -0.003 eV, or 1.3% of the value."}, "cohesion": {"method": "The cell is parted at the weakest cut that was found for the clean boundary (others may be as weak) by 13 Å of vacuum, with a dipole correction, and relaxed. The change in the work of separation is the guest's energy on the faces less that in its lowest form at the boundary (Rice and Wang's measure), so a positive one strengthens it and a negative one embrittles it. This is ideal brittle parting, with no plasticity, and it matters only as far as the guest gathers there. r²SCAN relaxed 3 of the potential's forms on the faces. Some places that would also draw an added Ir atom out of the perfect crystal aren't counted for an added guest.", "lab_check": "This sort passed its lab check, of the sign of a guest's effect on cohesion in metals. Most of those measurements are loose, and the size of the change is unchecked.", "with_the_guest_in_its_lowest_form_on_or_just_under_either_face": {"form": "in place of Ir, in the outermost plane of a face", "r²SCAN": {"site_without_the_guest": {"neighbours": "6 Ir at a mean 2.62 Å"}, "guest_to_neighbours_A": {"Ir": [2.55, 2.56, 2.57, 2.69, 2.69, 2.7]}, "largest_move_of_the_host_A": 0.04, "guest_Bader_charge_e": 0.31, "change_in_work_function_eV": -0.05, "segregation_energy_eV": -1.19}, "change_in_work_of_separation_eV_per_guest": {"r²SCAN": -0.96, "PBEsol": -1.07, "RPBE": -0.89}, "at_this_coverage": {"r²SCAN": {"J_m2": -0.16, "percent_of_the_clean_work": -3.3}}, "agreement": "The methods agree on the sign. In r²SCAN, PBEsol and RPBE it lowers the work of separation of the boundary. They span 0.18 eV, or 17% of the largest."}, "with_the_guest_left_where_that_cut_finds_it": {"form": "in place of Ir, 0.5 Å beneath the outermost plane of a face, though open to the vacuum", "r²SCAN": {"site_without_the_guest": {"neighbours": "8 Ir at a mean 2.67 Å"}, "guest_to_neighbours_A": {"Ir": [2.65, 2.66, 2.66, 2.69, 2.71, 2.71, 2.73, 2.73]}, "largest_move_of_the_host_A": 0.04, "guest_Bader_charge_e": 0.3, "change_in_work_function_eV": -0.08, "segregation_energy_eV": -0.55}, "change_in_work_of_separation_eV_per_guest": {"r²SCAN": -0.31, "PBEsol": -0.36, "RPBE": -0.29}, "at_this_coverage": {"r²SCAN": {"J_m2": -0.05, "percent_of_the_clean_work": -1.1}}, "agreement": "The methods agree on the sign. In r²SCAN, PBEsol and RPBE it lowers the work of this parting, which isn't the easiest. They span 0.07 eV, or 19% of the largest."}}, "structure": {"about": "The lowest form at the boundary, relaxed in r²SCAN, in Å, from the guest outwards. The boundary is normal to z.", "cell": [[7.69, 6.079, 0.0], [-7.69, 6.079, 0.0], [0.0, 0.0, 27.56]], "atoms": "Cu 0.00 0.00 0.00; Ir -1.94 1.10 1.59; Ir 1.95 1.10 1.59; Ir 1.94 1.79 -0.79; Ir -1.92 -1.94 0.41; Ir 1.92 -1.95 0.41; Ir -1.95 1.80 -0.79; Ir 1.91 -0.65 -1.90; Ir -1.91 -0.65 -1.90; Ir 0.00 1.22 -2.51; Ir 0.00 -2.47 -1.33; Ir 0.00 0.61 3.29; Ir 1.92 -1.24 2.80; Ir -1.92 -1.24 2.81; Ir 0.00 3.02 2.08; Ir 0.00 -3.04 2.08; Ir 3.83 -0.02 -0.09; Ir -3.83 -0.02 -0.09; Ir 0.00 3.63 -1.30; Ir 0.00 -1.24 -3.73; Ir 1.93 4.14 0.42; Ir -1.93 4.14 0.42; Ir 3.84 -2.44 -1.30; Ir -3.84 -2.44 -1.30; Ir -3.84 1.21 -2.53; Ir 3.85 1.21 -2.53; Ir 1.92 -4.29 -0.81; Ir -1.92 -4.29 -0.81; Ir 1.92 0.59 -4.34; Ir -1.92 0.59 -4.34; Ir -1.92 3.02 -3.17; Ir 1.92 3.02 -3.18; Ir -1.92 -3.06 -3.18; Ir 1.92 -3.06 -3.18; Ir 0.00 -1.82 4.54; Ir -1.92 2.40 3.92; Ir 1.92 2.40 3.92; Ir -3.85 0.61 3.33; Ir 3.85 0.61 3.33; Ir 3.85 3.03 2.10; Ir -3.85 3.03 2.10; Ir 0.00 -4.88 -2.54; Ir -3.84 -1.24 -3.74; Ir 3.84 -1.24 -3.74; Ir 0.00 2.41 -4.98; Ir -1.92 -0.01 5.19; Ir 1.92 -0.01 5.19; Ir 1.92 -3.67 3.92; Ir -1.92 -3.67 3.92; Ir 0.00 1.80 5.76; Ir 0.00 6.07 -0.08; Ir -5.77 1.10 1.60; Ir 5.77 1.10 1.60; Ir 5.77 -0.65 -1.91; Ir -5.77 -0.65 -1.91; Ir 0.00 4.84 -3.74; Ir 0.00 -0.04 -6.16; Ir 0.00 -3.68 -4.97; Ir -1.92 -1.84 -5.60; Ir 1.92 -1.83 -5.59; Ir -3.84 -1.82 4.54; Ir 3.84 -1.82 4.54; Ir 0.00 4.25 4.55; Ir 0.00 -5.47 3.32; Ir 5.77 -1.24 2.82; Ir -5.77 -1.24 2.82; Ir -3.84 2.40 -4.97; Ir 3.84 2.40 -4.97; Ir 0.00 -0.63 6.98; Ir -1.92 -2.45 6.36; Ir 1.92 -2.45 6.36; Ir -3.84 1.80 5.76; Ir 3.85 1.80 5.76; Ir 0.00 -4.28 5.76; Ir 5.77 0.59 -4.35; Ir -5.77 0.59 -4.35; Ir -3.84 -0.04 -6.17; Ir 3.84 -0.04 -6.17; Ir -1.93 4.25 -5.59; Ir 1.93 4.25 -5.59; Ir -1.92 1.80 -6.79; Ir 1.92 1.80 -6.79; Ir -1.92 3.63 6.36; Ir 1.92 3.63 6.36; Ir -5.76 -0.01 5.19; Ir 5.77 -0.01 5.19; Ir 0.00 -2.46 -7.41; Ir -1.92 1.21 7.61; Ir 1.92 1.21 7.61; Ir -3.84 -0.63 6.98; Ir 3.85 -0.63 6.98; Ir 0.00 3.62 -7.40; Ir -1.92 -4.28 -6.79; Ir 1.92 -4.28 -6.79; Ir -1.92 -0.63 -8.02; Ir 1.92 -0.63 -8.01; Ir 0.00 6.04 -6.17; Ir 0.00 1.18 -8.58; Ir -3.84 -2.46 -7.41; Ir 3.85 -2.46 -7.41; Ir 0.00 3.00 8.18; Ir 0.00 -3.07 8.18; Ir 0.00 5.45 6.98; Ir -1.92 -1.23 8.81; Ir 1.92 -1.23 8.81; Ir 0.00 0.58 9.43; Ir -3.84 1.18 -8.58; Ir 3.85 1.18 -8.58; Ir -3.84 3.00 8.18; Ir 3.85 3.00 8.18; Ir -5.77 1.21 7.61; Ir 5.77 1.21 7.61; Ir 0.00 -4.90 -8.58; Ir -5.77 -0.63 -8.01; Ir -1.92 3.00 -9.23; Ir 5.77 -0.63 -8.01; Ir 1.92 3.00 -9.23; Ir -1.92 -3.08 -9.23; Ir 1.92 -3.08 -9.23; Ir 0.00 -1.23 -9.86; Ir -3.84 0.58 9.43; Ir 3.85 0.58 9.43; Ir -1.92 2.41 10.03; Ir 1.93 2.41 10.03; Ir -5.76 -1.23 8.81; Ir 5.77 -1.23 8.81; Ir -1.92 0.57 -10.46; Ir 1.93 0.57 -10.46; Ir -3.84 -1.23 -9.86; Ir 3.85 -1.23 -9.86; Ir 0.00 -1.85 10.60; Ir -1.92 -3.67 10.03; Ir 1.92 -3.67 10.03; Ir 0.00 -5.50 9.43; Ir 0.00 4.85 -9.85; Ir 0.00 2.41 -10.96; Ir 0.00 4.22 10.60; Ir -1.92 -0.04 11.25; Ir 1.92 -0.04 11.25; Ir -3.84 -1.85 10.60; Ir 3.85 -1.85 10.60; Ir 0.00 -3.67 -10.96; Ir -3.84 2.41 -10.96; Ir 3.85 2.41 -10.96; Ir -5.76 0.56 -10.45; Ir 5.77 0.56 -10.45; Ir -1.92 -1.86 -11.68; Ir 1.92 -1.86 -11.68; Ir 0.00 1.81 11.87; Ir 0.00 0.07 -12.18; Ir -1.92 4.22 -11.68; Ir 1.92 4.22 -11.68; Ir -3.84 1.81 11.87; Ir 3.85 1.81 11.87; Ir 0.00 -4.27 11.87; Ir -5.77 -0.04 11.25; Ir 5.77 -0.04 11.25; Ir -3.84 0.07 -12.18; Ir 3.85 0.07 -12.18; Ir -1.92 -2.48 12.47; Ir 1.93 -2.48 12.47; Ir 0.00 -0.63 12.98; Ir -1.92 3.60 12.47; Ir 1.93 3.60 12.47; Ir -3.84 -0.63 12.98; Ir 3.85 -0.63 12.98; Ir 0.00 -6.01 -12.18; Ir 0.00 -2.97 -13.36; Ir 0.00 3.11 -13.36; Ir -1.92 1.18 13.70; Ir 1.93 1.18 13.70; Ir 0.00 5.45 12.98; Ir -3.84 -2.97 -13.36; Ir 3.85 -2.97 -13.36; Ir -5.76 1.18 13.70; Ir 5.77 1.18 13.70"}, "run_times": ["relaxations with the learned potential PET-MAD, which propose the guest's sites, 3 runs (108 to 176 atoms): 138 to 338 s each on 16 vCPUs (AMD EPYC, Intel Xeon).", "r²SCAN relaxation in our DFT code, 3 runs (108 to 109 atoms): 135 to 273 s each on 8 vCPUs (AMD EPYC).", "r²SCAN single point, with a search for lower electronic states, in our DFT code (108 atoms): 302 s on 16 vCPUs (AMD EPYC).", "r²SCAN single point, with a search for lower electronic states, in our DFT code, 11 runs (108 to 176 atoms): 42 to 119 s each on one H200.", "PBEsol stresses of the perfect crystal, for its lattice, in our DFT code (1 atoms): 5 s on 16 vCPUs (AMD EPYC).", "PBEsol single point, with a search for lower electronic states, in our DFT code, 2 runs (108 atoms): 196 to 259 s each on 8 vCPUs (AMD EPYC).", "RPBE stresses of the perfect crystal, for its lattice, in our DFT code (1 atoms): 5 s on 16 vCPUs (AMD EPYC).", "RPBE single point, with a search for lower electronic states, in our DFT code, 2 runs (108 atoms): 175 to 384 s each on 8 vCPUs (AMD EPYC).", "r²SCAN relaxation in our DFT code (176 atoms): 16 s on one H100.", "r²SCAN relaxation in our DFT code, 8 runs (176 to 177 atoms): 368 to 708 s each on 16 vCPUs (AMD EPYC, Intel Xeon).", "r²SCAN relaxation in our DFT code, 7 runs (176 to 177 atoms): 13 to 24 s each on one H200.", "PBEsol single point, with a search for lower electronic states, in our DFT code, 5 runs (176 atoms): 25 to 38 s each on one H200.", "RPBE single point, with a search for lower electronic states, in our DFT code, 5 runs (176 atoms): 29 to 42 s each on one H200."]}